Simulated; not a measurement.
{"material": "F-43m BP(110) on Im-3 IrSb₃(110)", "family": "junctions of semiconductors and insulators", "design": {"substrate": "IrSb3", "film": "BP", "fit": 1}, "method": "One abrupt interface between two stoichiometric slabs in vacuum, at 0 K, with the film strained to the substrate. Indices are on the axes of each space group's standard setting. Each crystal was relaxed beforehand in r²SCAN+rVV10 in VASP. The learned potential PET-MAD ranked its faces and endings, and with D3 chose the arrangement, and but for magnetic metals and some other magnets set the film's thinning and inner displacements and each slab's far face, which DFT holds as they are. r²SCAN+rVV10 in our DFT code (PAW, 480 eV, dipole correction) relaxed up to 6 Å on each side of the interface, and the same atoms of each slab alone, for up to three pairs of endings. The values are those of the pair with the highest work of separation less the cost of its two cuts, which is the potential's. A further search with PET-MAD and D3 then tried IrSb₃(110) with further neutral cuts. Its best pair of endings was relaxed in the same way, with its next if that was within 0.5 J/m², unless the potential put them over 1.5 J/m² behind the first search's best. They're ranked against single points of the first search's leading pair on that build, whose relaxed bare film they use where they share it. In that ranking the cuts' costs are from the bare slabs' DFT energies. Any lead of under 0.4 J/m² then counts as a tie, as does one against a further pair that rests on the cost of a slab whose two faces are unlike. Band edges are those of the unstrained bulk crystals in HSE06, plus any spin–orbit shift, lined up by the atoms' potentials in each slab's middle, and followed to the interface along any field there. The spin–orbit shifts of IrSb₃ are from r²SCAN in VASP.", "check_against_measurements": {"summary": "The valence offsets were compared with published measurements on 103 pairs, whatever face was measured, and the conduction offsets on 40, many of them derived from measured gaps. They were 0.91 and 0.93 eV off (root mean square). Half of the valence offsets were within 0.38 eV, but 19 missed by over 1 eV, and the worst by 3.9 eV. Sorted afterwards, those with a face that is said to be made neutral by a partly filled plane, or with a warning of a field, did no better than predicting no change, and those with a gap of over 6 eV were about 1.2 eV off. The work and the dipole are unchecked. About a fifth of the library was added after this comparison: most of its magnets, ordered alloys and semimetals, every crystal of over 24 atoms, and those with Pr, Nd or a noble gas.", "properties": {"valence offset": {"bar": "missed, with a mean error in a change of 0.92 eV, against a bar of 0.35 and 1.76 for predicting no change", "least_change_taken_as_resolved": "0.95 eV"}, "conduction offset": {"bar": "missed, with a mean error in a change of 0.70 eV, against a bar of 0.35 and 1.42 for predicting no change", "least_change_taken_as_resolved": "0.95 eV"}}}, "known_limit": "Our DFT code often warns that a k-mesh, which is shifted off Γ, lacks the crystal's symmetry. For 107 bulk crystals with that warning, the HSE06 gaps were within 0.1 eV of VASP's. Its effect on the slabs is untested.", "warnings": ["Nothing tests how far the two crystals would react in time, or whether this interface could be grown. Other faces, endings or oxygen contents can give very different values."], "caution": "Some of these results are doubtful; see the notes after them.", "substrate": {"formula": "IrSb3", "space_group": "Im-3", "lattice_lengths_A": [9.291, 9.291, 9.291], "face": "(110)", "cells_in_the_ending": 1, "outer_planes_before_relaxing": "Sb₂, Ir₂Sb₂ at 1.1 Å, Sb₂ at 2.1 Å", "on_the_relaxed_bare_face": "each element's outermost atom lies at a depth of 0.0 Å for Sb and 1.2 Å for Ir", "hse06_gap_eV": 0.7, "r2scan_rvv10_gap_without_spin_orbit_coupling_eV": 0.43, "spin_orbit_coupling_included": true, "bare_ionisation_energy_eV": 4.74, "bare_electron_affinity_eV": 4.04}, "film": {"formula": "BP", "space_group": "F-43m", "lattice_lengths_A": [4.527, 4.527, 4.527], "face": "(110)", "cells_in_the_ending": 1, "outer_planes_before_relaxing": "BP, BP at 1.6 Å", "on_the_relaxed_bare_face": "each element's outermost atom lies at a depth of 0.0 Å for P and 0.4 Å for B", "note": "The lattice lengths are the unstrained crystal's, and the bare levels the strained film's.", "hse06_gap_eV": 1.95, "r2scan_rvv10_gap_without_spin_orbit_coupling_eV": 1.38, "spin_orbit_coupling_included": false, "bare_ionisation_energy_eV": 6.32, "bare_electron_affinity_eV": 4.37}, "fit": "4 cells of BP(110) on 1 of IrSb₃(110), with [1-11] along [1-1-1], in 61.0 Å² and 176 atoms; the film is strained by +2.6% and +2.6% in the plane and −0.6% along its normal", "values": {"valence_offset_eV": -1.22, "conduction_offset_eV": 0.03, "work_of_separation_J_per_m2": null, "shortest_distance_across_A": 2.33, "interface_dipole_eV": null, "alignment": "between types I and II, as the two conduction edges are nearly level"}, "standard_errors": {"work_of_separation_J_per_m2": null, "valence_offset_eV": 0.22, "conduction_offset_eV": 0.22, "interface_dipole_eV": null, "shortest_distance_across_A": 0.07}, "definitions": {"valence_offset_eV": "The film's valence edge less the substrate's.", "conduction_offset_eV": "The film's conduction edge less the substrate's.", "work_of_separation_J_per_m2": "The energy to part the interface into two relaxed slabs, with the film still strained.", "shortest_distance_across_A": "The shortest distance between an atom of the substrate and one of the film.", "interface_dipole_eV": "How far joining raises the film's levels against the substrate's, from where a common vacuum level puts them.", "standard_errors": "Rough allowances for tied endings, a field in a slab, charge in r²SCAN's bands or a semimetal's gap on the k-mesh. They aren't statistical, and leave out the method's own error."}, "search": ["IrSb₃ ends, before relaxing and in one cell of its face, in Sb₂, Ir₂Sb₂ at 1.1 Å, Sb₂ at 2.1 Å", "BP ends, before relaxing and in one cell of its face, in BP, BP at 1.6 Å"], "other_endings": null, "bonding": "shortest distance across 2.33 Å (B–Sb, the film's atom first); contacts within 1.17 times their covalent radii and 0.7 Å of both atoms' shortest: B–Sb 4.9 per nm² at 2.33–2.39 Å, P–Ir 3.3 per nm² at 2.39–2.44 Å, P–Sb 3.3 per nm² at 2.45–2.61 Å", "structure": {"cell_A": [[8.046, 0.0, 0.0], [-2.682, 7.586, 0.0], [0.0, 0.0, 60.48]], "symbols": "Sb Sb Sb Ir Ir Sb Sb Sb Sb Sb Sb Ir Ir Sb Sb Sb Sb Sb Sb Ir Ir Sb Sb Sb Sb Sb Sb Ir Ir Sb Sb Sb Sb Sb Sb Ir Ir Sb Sb Sb Sb Sb Sb Ir Ir Sb Sb Sb Sb Sb Sb Ir Ir Sb Sb Sb Sb Sb Sb Ir Ir Sb Sb Sb B P B P B P B P B P B P B P B P B P B P B P B P B P B P B P B P B P B P B P B P B P B P B P B P B P B P B P B P B P B P B P B P B P B P B P B P B P B P B P B P B P B P B P B P B P B P B P B P B P B P B P B P B P B P B P B P", "substrate_atoms": 64, "positions_from_the_learned_potential_A": [[5.39, 1.87, 6.73], [2.66, 5.6, 6.59], [0.96, 3.2, 6.58], [4.14, 0.02, 7.84], [6.72, 3.67, 7.84], [2.58, 2.03, 8.66], [4.31, 4.47, 8.66], [0.02, 5.67, 8.84], [5.41, 0.12, 10.01], [7.05, 2.45, 10.01], [-1.64, 6.85, 10.93], [4.04, 5.68, 11.01], [1.35, 1.88, 11.01], [1.68, 4.5, 11.04], [5.33, 3.67, 12.06], [3.68, 1.34, 12.06], [0.04, 5.66, 13.07], [0.04, 1.8, 13.28], [3.68, 6.95, 13.28], [6.7, 3.79, 14.29], [4.02, -0.0, 14.29], [5.33, 5.79, 15.3], [1.68, 0.64, 15.3], [5.33, 1.92, 15.52], [0.04, 3.92, 16.52], [1.68, 6.24, 16.52], [3.68, 3.09, 17.53], [1.34, 1.9, 17.58], [4.02, 5.69, 17.58], [7.05, 0.71, 17.62], [-0.04, 7.46, 18.63], [-1.68, 5.14, 18.63], [5.4, 1.87, 19.64], [2.72, 5.59, 19.85], [1.0, 3.16, 19.85], [4.02, -0.0, 20.86], [6.7, 3.79, 20.86], [2.64, 2.0, 21.87], [4.36, 4.43, 21.87], [-0.04, 5.72, 22.09], [5.4, 0.13, 23.09], [7.05, 2.45, 23.09], [-1.68, 6.88, 24.1], [4.02, 5.69, 24.15], [1.34, 1.9, 24.15], [1.68, 4.5, 24.19], [5.33, 3.67, 25.2], [3.68, 1.34, 25.2], [0.04, 5.66, 26.21], [0.04, 1.8, 26.42], [3.68, 6.95, 26.42], [-1.33, 3.78, 27.43], [4.04, 0.01, 27.48], [5.34, 5.83, 28.4], [1.69, 0.63, 28.43], [5.27, 1.98, 28.74], [0.39, 3.82, 29.39], [1.85, 6.22, 29.67], [3.65, 3.18, 30.9], [1.38, 1.84, 30.74], [4.17, 5.78, 30.74], [7.01, 0.86, 30.9], [-0.13, 7.29, 31.61], [6.31, 4.3, 31.1], [0.89, 7.17, 53.45], [1.69, 5.46, 53.9], [1.02, 4.51, 52.23], [4.4, 0.76, 52.22], [1.02, 7.34, 50.63], [1.69, 5.46, 50.63], [1.02, 4.5, 49.04], [4.38, 0.72, 49.04], [1.02, 7.35, 47.45], [1.69, 5.46, 47.45], [1.02, 4.5, 45.86], [4.38, 0.72, 45.86], [1.02, 7.35, 44.27], [1.69, 5.46, 44.27], [1.02, 4.5, 42.68], [4.38, 0.72, 42.68], [1.02, 7.35, 41.09], [1.69, 5.46, 41.09], [1.02, 4.5, 39.5], [4.38, 0.72, 39.5], [1.02, 7.35, 37.92], [1.7, 5.47, 37.91], [1.02, 4.5, 36.33], [4.39, 0.73, 36.35], [1.01, 7.37, 34.81], [1.76, 5.51, 34.73], [0.96, 4.36, 33.47], [4.31, 0.72, 33.21], [3.57, 5.28, 53.45], [4.37, 3.56, 53.9], [3.7, 2.61, 52.23], [4.4, 6.45, 52.22], [3.7, 5.45, 50.63], [4.38, 3.56, 50.63], [3.7, 2.61, 49.04], [4.38, 6.41, 49.04], [3.7, 5.45, 47.45], [4.38, 3.56, 47.45], [3.7, 2.61, 45.86], [4.38, 6.41, 45.86], [3.7, 5.45, 44.27], [4.38, 3.56, 44.27], [3.7, 2.61, 42.68], [4.38, 6.41, 42.68], [3.7, 5.45, 41.09], [4.38, 3.56, 41.09], [3.7, 2.61, 39.5], [4.38, 6.41, 39.5], [3.7, 5.45, 37.9], [4.37, 3.57, 37.9], [3.69, 2.61, 36.3], [4.39, 6.41, 36.3], [3.75, 5.44, 34.68], [4.37, 3.56, 34.69], [3.65, 2.56, 33.17], [4.44, 6.4, 33.04], [0.89, 1.48, 53.45], [-0.99, 7.35, 53.9], [-1.66, 6.4, 52.23], [1.72, 2.66, 52.22], [1.02, 1.65, 50.63], [-0.99, 7.35, 50.63], [-1.66, 6.4, 49.04], [1.69, 2.61, 49.04], [1.02, 1.66, 47.45], [-0.99, 7.36, 47.45], [-1.66, 6.4, 45.86], [1.69, 2.61, 45.86], [1.02, 1.66, 44.27], [-0.99, 7.36, 44.27], [-1.66, 6.4, 42.68], [1.69, 2.61, 42.68], [1.02, 1.66, 41.09], [-0.99, 7.36, 41.09], [-1.66, 6.4, 39.5], [1.69, 2.61, 39.5], [1.02, 1.66, 37.9], [-0.98, 7.36, 37.93], [-1.67, 6.4, 36.36], [1.68, 2.62, 36.3], [0.98, 1.66, 34.71], [-0.97, 7.41, 34.82], [-1.59, 6.43, 33.32], [1.66, 2.61, 33.05], [6.25, 3.38, 53.45], [7.05, 1.67, 53.9], [6.39, 0.71, 52.23], [-0.96, 4.55, 52.22], [6.38, 3.55, 50.63], [7.06, 1.66, 50.63], [6.38, 0.71, 49.04], [-0.99, 4.51, 49.04], [6.38, 3.55, 47.45], [7.06, 1.67, 47.45], [6.38, 0.71, 45.86], [-0.99, 4.51, 45.86], [6.38, 3.55, 44.27], [7.06, 1.67, 44.27], [6.38, 0.71, 42.68], [-0.99, 4.51, 42.68], [6.38, 3.55, 41.09], [7.06, 1.67, 41.09], [6.38, 0.71, 39.5], [-0.99, 4.51, 39.5], [6.38, 3.55, 37.92], [7.06, 1.66, 37.9], [6.38, 0.71, 36.3], [-0.99, 4.51, 36.34], [6.34, 3.51, 34.77], [7.02, 1.65, 34.67], [6.31, 0.63, 33.11], [-0.92, 4.61, 33.38]], "relaxed_positions_A": [[5.39, 1.87, 6.73], [2.66, 5.6, 6.59], [0.96, 3.2, 6.58], [4.14, 0.02, 7.84], [6.72, 3.67, 7.84], [2.58, 2.03, 8.66], [4.31, 4.47, 8.66], [0.02, 5.67, 8.84], [5.41, 0.12, 10.01], [7.05, 2.45, 10.01], [-1.64, 6.85, 10.93], [4.04, 5.68, 11.01], [1.35, 1.88, 11.01], [1.68, 4.5, 11.04], [5.33, 3.67, 12.06], [3.68, 1.34, 12.06], [0.04, 5.66, 13.07], [0.04, 1.8, 13.28], [3.68, 6.95, 13.28], [6.7, 3.79, 14.29], [4.02, 0.0, 14.29], [5.33, 5.79, 15.3], [1.68, 0.64, 15.3], [5.33, 1.92, 15.52], [0.04, 3.92, 16.52], [1.68, 6.24, 16.52], [3.68, 3.09, 17.53], [1.34, 1.9, 17.58], [4.02, 5.69, 17.58], [7.05, 0.71, 17.62], [-0.04, 7.46, 18.63], [-1.68, 5.14, 18.63], [5.4, 1.87, 19.64], [2.72, 5.59, 19.85], [1.0, 3.16, 19.85], [4.02, 0.0, 20.86], [6.7, 3.79, 20.86], [2.64, 2.0, 21.87], [4.36, 4.43, 21.87], [-0.04, 5.72, 22.09], [5.4, 0.13, 23.09], [7.05, 2.45, 23.09], [-1.68, 6.88, 24.1], [4.02, 5.69, 24.15], [1.34, 1.9, 24.15], [1.68, 4.5, 24.19], [5.33, 3.67, 25.2], [3.68, 1.34, 25.2], [0.04, 5.66, 26.21], [0.04, 1.8, 26.42], [3.68, 6.95, 26.42], [-1.33, 3.78, 27.42], [4.04, 0.0, 27.47], [5.34, 5.82, 28.43], [1.69, 0.64, 28.44], [5.25, 1.97, 28.75], [0.36, 3.85, 29.42], [1.86, 6.23, 29.66], [3.57, 3.17, 30.87], [1.36, 1.84, 30.75], [4.17, 5.74, 30.77], [7.01, 0.84, 30.89], [-0.15, 7.3, 31.6], [6.29, 4.14, 31.13], [0.9, 7.18, 53.47], [1.71, 5.47, 53.91], [1.04, 4.52, 52.25], [4.42, 0.77, 52.24], [1.03, 7.35, 50.64], [1.71, 5.47, 50.65], [1.03, 4.51, 49.06], [4.39, 0.73, 49.06], [1.03, 7.36, 47.47], [1.71, 5.47, 47.47], [1.03, 4.51, 45.88], [4.39, 0.73, 45.88], [1.03, 7.36, 44.28], [1.71, 5.47, 44.28], [1.03, 4.51, 42.69], [4.39, 0.73, 42.69], [1.03, 7.36, 41.1], [1.71, 5.47, 41.1], [1.03, 4.51, 39.51], [4.39, 0.73, 39.51], [1.04, 7.36, 37.93], [1.72, 5.47, 37.92], [1.03, 4.51, 36.33], [4.4, 0.73, 36.35], [1.03, 7.37, 34.81], [1.78, 5.52, 34.73], [0.98, 4.34, 33.47], [4.32, 0.72, 33.21], [3.59, 5.28, 53.47], [4.39, 3.57, 53.91], [3.72, 2.62, 52.25], [4.42, 6.46, 52.24], [3.71, 5.46, 50.64], [4.39, 3.57, 50.65], [3.71, 2.61, 49.06], [4.39, 6.42, 49.06], [3.71, 5.46, 47.47], [4.39, 3.57, 47.47], [3.71, 2.61, 45.88], [4.39, 6.42, 45.88], [3.71, 5.46, 44.28], [4.39, 3.57, 44.28], [3.71, 2.61, 42.69], [4.39, 6.42, 42.69], [3.71, 5.46, 41.1], [4.39, 3.57, 41.1], [3.71, 2.61, 39.51], [4.39, 6.42, 39.51], [3.72, 5.46, 37.91], [4.38, 3.57, 37.91], [3.71, 2.62, 36.3], [4.4, 6.41, 36.31], [3.77, 5.46, 34.68], [4.38, 3.57, 34.69], [3.65, 2.55, 33.17], [4.46, 6.4, 33.04], [0.9, 1.49, 53.47], [-0.98, 7.36, 53.91], [-1.65, 6.41, 52.25], [1.74, 2.67, 52.24], [1.03, 1.66, 50.64], [-0.97, 7.36, 50.65], [-1.65, 6.41, 49.06], [1.71, 2.62, 49.06], [1.03, 1.67, 47.47], [-0.97, 7.36, 47.47], [-1.65, 6.41, 45.88], [1.71, 2.62, 45.88], [1.03, 1.67, 44.28], [-0.97, 7.36, 44.28], [-1.65, 6.41, 42.69], [1.71, 2.62, 42.69], [1.03, 1.67, 41.1], [-0.97, 7.36, 41.1], [-1.65, 6.41, 39.51], [1.71, 2.62, 39.51], [1.03, 1.67, 37.91], [-0.97, 7.37, 37.94], [-1.65, 6.41, 36.37], [1.7, 2.64, 36.3], [0.99, 1.67, 34.71], [-0.96, 7.41, 34.83], [-1.56, 6.44, 33.31], [1.66, 2.6, 33.04], [6.27, 3.39, 53.47], [7.07, 1.67, 53.91], [6.4, 0.72, 52.25], [-0.94, 4.56, 52.24], [6.39, 3.56, 50.64], [7.07, 1.67, 50.65], [6.4, 0.72, 49.06], [-0.97, 4.52, 49.06], [6.4, 3.56, 47.47], [7.07, 1.68, 47.47], [6.4, 0.72, 45.88], [-0.97, 4.52, 45.88], [6.4, 3.56, 44.28], [7.07, 1.68, 44.28], [6.4, 0.72, 42.69], [-0.97, 4.52, 42.69], [6.4, 3.56, 41.1], [7.07, 1.68, 41.1], [6.4, 0.72, 39.51], [-0.97, 4.52, 39.51], [6.39, 3.57, 37.93], [7.07, 1.68, 37.91], [6.4, 0.71, 36.31], [-0.98, 4.52, 36.34], [6.36, 3.52, 34.78], [7.03, 1.65, 34.67], [6.31, 0.63, 33.1], [-0.91, 4.61, 33.37]], "largest_force_eV_per_A": 0.13}, "notes_on_the_results": {"warnings": ["Another arrangement ties with the reported one, so its values could have come first.", "The comparison with measurements was made on an earlier build than this pair's runs, and wasn't repeated on theirs."], "why_null": "Values of work_of_separation_J_per_m2, other_endings and interface_dipole_eV that aren't known to be sound are left out."}, "run_times": ["structure search with the learned potential PET-MAD and D3 (176 atoms): 647 s on 16 vCPUs (AMD EPYC).", "r²SCAN+rVV10 potentials and edges of a bulk crystal in our DFT code, 2 runs (2 to 16 atoms): 6 to 8 s each on 16 vCPUs (AMD EPYC, Intel Xeon).", "HSE06 band edges of a bulk crystal in our DFT code, 2 runs (2 to 16 atoms): 7 to 13 s each on 16 vCPUs (AMD EPYC, Intel Xeon).", "r²SCAN+rVV10 relaxation of a slab in our DFT code, 3 runs (64 to 176 atoms): 138 to 254 s each on 16 vCPUs (AMD EPYC, Intel Xeon).", "r²SCAN+rVV10 single point of a slab in our DFT code, 3 runs (64 to 176 atoms): 68 to 332 s each on 16 vCPUs (AMD EPYC, Intel Xeon).", "structure search with the learned potential PET-MAD and D3 (176 atoms): 523 s on 16 vCPUs (AMD EPYC).", "r²SCAN+rVV10 single point of a slab in our DFT code, 6 runs (64 to 176 atoms): 115 to 262 s each on 16 vCPUs (AMD EPYC, Intel Xeon).", "r²SCAN+rVV10 single point of a slab in our DFT code (112 atoms): 123 s on 8 vCPUs (Intel Xeon).", "potentials and band edges of a bulk crystal in our DFT code, in r²SCAN+rVV10, 2 runs (2 to 16 atoms): 7 to 8 s each on 16 vCPUs (Intel Xeon).", "r²SCAN+rVV10 relaxation of a slab in our DFT code, 2 runs (176 atoms): 270 to 286 s each on 16 vCPUs (AMD EPYC).", "r²SCAN+rVV10 relaxation of a slab in our DFT code, 2 runs (64 atoms): 87 to 420 s each on 8 vCPUs (AMD EPYC, Intel Xeon).", "energies of bare slabs, with their faces cut and relaxed, in the learned potential PET-MAD with D3, 2 runs (64 atoms): 22 to 24 s each on 4 vCPUs (AMD EPYC).", "HSE06 band edges of IrSb₃, at listed points and over the zone, in our DFT code (16 atoms): 13 s on 16 vCPUs (AMD EPYC).", "HSE06 band edges of BP, at listed points and over the zone, in our DFT code (2 atoms): 7 s on 16 vCPUs (AMD EPYC)."]}